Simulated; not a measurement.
{"formula": "YRhAl", "space_group": "Pnma", "property": "orbital make-up of the electronic states", "method": {"name": "r²SCAN, with Löwdin's projections of the states", "program": "our DFT code", "known_error": "In our tests on 61 crystals, our DFT code and VASP agreed within 0.05 eV on a centre and 1 point on a share nine times in ten, but another choice of orbitals often changes a share by 10 to 60% of itself, and typically moves a centre by 0.1 eV, or by 0.3 for an early metal's d and 0.7 for a metal's p."}, "notes": ["Our DFT code projects the states on free atoms' orbitals, made orthogonal by Löwdin's method, and our own script averages over energy, so counts and shares are approximate.", "A shell's centre is the mean energy of the middle 80% of its filled states, over all its element's atoms, and its marks are the means around their 10% and 90% points. Its count includes its share of the bonds, so a formally empty shell has one too.", "Energies are from the Fermi level, and states are counted down to −12 eV, or −17 for Y 4d and Al 3p. A shell may have gaps between its marks, so its centre is a mean and needn't be a level. Weight in a distant band can pull a mark far out, and the centre too.", "Densities of states are of both spins, and are converged to about 5%, except beside narrow peaks and in dips. Those at the Fermi level are averaged over about 0.1 eV, so beside a steep edge they take in its tail.", "The rest of the states lies in shells that aren't named, such as most elements' outer s, or in no orbital, as between the atoms. Most metals' empty p shells aren't projected on, so their neighbours' counts and shares take in part of that weight.", "The d shell of Y is wide enough to take in part of the neighbours' states, so its weight in the filled states and at the Fermi level can be too high."], "values": {"filled_shells": {"Y 4d": {"electrons_per_atom": 2.0, "centre_eV": -2.51, "lower_mark_eV": -5.1, "upper_mark_eV": -0.4}, "Rh 4d": {"electrons_per_atom": 8.5, "centre_eV": -2.65, "lower_mark_eV": -3.9, "upper_mark_eV": -1.6}, "Al 3p": {"electrons_per_atom": 2.2, "centre_eV": -2.84, "lower_mark_eV": -5.5, "upper_mark_eV": -0.4}}, "states_at_the_fermi_level_per_eV_per_atom": 0.47, "mean_states_per_eV_per_atom_in_ranges_from_the_fermi_level": {"−1.5 to 0 eV": 0.48, "−0.3 to 0 eV": 0.55, "0 to 0.3 eV": 0.54, "0 to 1.5 eV": 0.59}, "shares_at_the_fermi_level_percent": {"Y 4d": 36, "Al 3p": 29, "Rh 4d": 20, "the rest": 15}, "states_at_the_fermi_level_per_eV_per_atom_of_its_element": {"Y 4d": 0.52, "Rh 4d": 0.28, "Al 3p": 0.42}}, "structure": {"cell": {"a": 6.935, "b": 4.203, "c": 15.687}, "sites": [["Y", "4c", 0.0298, 0.25, 0.2189], ["Y", "4c", 0.157, 0.25, 0.4394], ["Rh", "4c", 0.23, 0.25, 0.0693], ["Rh", "4c", 0.263, 0.25, 0.8154], ["Al", "4c", 0.0044, 0.25, 0.938], ["Al", "4c", 0.1412, 0.25, 0.6481]], "relaxed_in": "r²SCAN", "starting_structure": "a guess, made by putting other elements into another crystal's structure, and relaxing or resizing it with learned potentials"}, "ground_state": {"method": "r²SCAN", "program": "our DFT code", "energy_above_hull_meV_per_atom": 17, "magnetic_order": "none"}, "notes_on_the_results": {"notes": ["Within 1.5 eV of the Fermi level the density of states, per eV and atom and averaged over about 0.1 eV, is highest (0.73) at +1.05 eV. Within 1.5 eV of the Fermi level it is lowest (0.32) at the upper end of that range.", "The remaining notes are on the crystal's structure and ground state.", "The crystal lies 17 meV per atom above another structure of this formula, one built by analogy with a form of HoRhAl, in space group Pnma too but with its atoms arranged differently."]}, "run_times": {"this_property": ["Our DFT code, r²SCAN single point with density of states (24 atoms, 135 k-points, 800-point k-mesh for the density of states): 4.8 min on 16 vCPUs (Intel Xeon)."]}}